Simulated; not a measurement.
{"material": "Pna2₁ LiB₃O₅(100) on P6₃/mmc MgMoN₂(0001)", "family": "junctions of semiconductors and insulators", "design": {"substrate": "MgMoN2", "film": "LiB3O5", "fit": 1}, "method": "One abrupt interface between two stoichiometric slabs in vacuum, at 0 K, with the film strained to the substrate. Indices are on the axes of each space group's standard setting. Each crystal was relaxed beforehand in r²SCAN+rVV10 in VASP. The learned potential PET-MAD ranked its faces and endings, and with D3 chose the arrangement, and but for magnetic metals and some other magnets set the film's thinning and inner displacements and each slab's far face, which DFT holds as they are. r²SCAN+rVV10 in our DFT code (PAW, 480 eV, dipole correction) relaxed up to 6 Å on each side of the interface, and the same atoms of each slab alone, for up to three pairs of endings. The values are those of the pair with the highest work of separation less the cost of its two cuts, which is the potential's less what the bare slabs gain in DFT. Band edges are those of the unstrained bulk crystals in HSE06, plus any spin–orbit shift from r²SCAN in VASP, lined up by the atoms' potentials in each slab's middle, and followed to the interface along any field there.", "check_against_measurements": {"summary": "The valence offsets were compared with published measurements on 103 pairs, whatever face was measured, and the conduction offsets on 40, many of them derived from measured gaps. They were 0.91 and 0.93 eV off (root mean square). Half of the valence offsets were within 0.38 eV, but 19 missed by over 1 eV, and the worst by 3.9 eV. Sorted afterwards, those with a face that is said to be made neutral by a partly filled plane, or with a warning of a field, did no better than predicting no change, and those with a gap of over 6 eV were about 1.2 eV off. The work and the dipole are unchecked. About a fifth of the library was added after this comparison: most of its magnets, ordered alloys and semimetals, every crystal of over 24 atoms, and those with Pr, Nd or a noble gas.", "properties": {"valence offset": {"bar": "missed, with a mean error in a change of 0.92 eV, against a bar of 0.35 and 1.76 for predicting no change", "least_change_taken_as_resolved": "0.95 eV"}, "conduction offset": {"bar": "missed, with a mean error in a change of 0.70 eV, against a bar of 0.35 and 1.42 for predicting no change", "least_change_taken_as_resolved": "0.95 eV"}}}, "warnings": ["Only those faces of LiB₃O₅ that have small cells were tried, so it may have one of lower energy.", "Nothing tests how far the two crystals would react in time, or whether this interface could be grown. Other faces, endings or oxygen contents can give very different values."], "caution": "Some of these results are doubtful; see the notes after them.", "substrate": {"formula": "MgMoN2", "space_group": "P6_3/mmc", "lattice_lengths_A": [2.906, 2.906, 10.504], "face": "(0001)", "cells_in_the_ending": 2, "outer_planes_before_relaxing": "Mg, N₂ at 1.3 Å, Mo₂ at 2.6 Å", "on_the_relaxed_bare_face": "each element's outermost atom lies at a depth of 0.0 Å for Mg, 1.2 Å for N and 2.5 Å for Mo", "hse06_gap_eV": 1.28, "r2scan_rvv10_gap_without_spin_orbit_coupling_eV": 0.87, "spin_orbit_coupling_included": true, "bare_ionisation_energy_eV": 2.92, "bare_electron_affinity_eV": 1.64}, "film": {"formula": "LiB3O5", "space_group": "Pna2_1", "lattice_lengths_A": [8.302, 7.328, 5.168], "face": "(100)", "cells_in_the_ending": 1, "outer_planes_before_relaxing": "O, B at 0.4 Å, BO at 0.7 Å, LiO₂ at 1.2 Å (the cut goes through a plane of O₂, and leaves it partly filled, with O)", "on_the_relaxed_bare_face": "each element's outermost atom lies at a depth of 0.0 Å for O, 0.5 Å for B and 1.2 Å for Li", "note": "The lattice lengths are the unstrained crystal's, and the bare levels the strained film's.", "hse06_gap_eV": 8.42, "r2scan_rvv10_gap_without_spin_orbit_coupling_eV": 7.15, "spin_orbit_coupling_included": false, "bare_ionisation_energy_eV": 8.87, "bare_electron_affinity_eV": 0.45}, "fit": "2 cells of LiB₃O₅(100) on 10 of MgMoN₂(0001), with [001] along [1-100], in 73.1 Å² and 380 atoms; the film is strained by −0.9% and −2.6% in the plane and +2.4% along its normal", "values": {"valence_offset_eV": -6.1, "conduction_offset_eV": 1.03, "work_of_separation_J_per_m2": 2.11, "shortest_distance_across_A": 1.43, "interface_dipole_eV": -0.15, "alignment": "straddling (type I), with the lower conduction edge in MgMoN₂ and the higher valence edge in MgMoN₂"}, "standard_errors": {}, "definitions": {"valence_offset_eV": "The film's valence edge less the substrate's.", "conduction_offset_eV": "The film's conduction edge less the substrate's.", "work_of_separation_J_per_m2": "The energy to part the interface into two relaxed slabs, with the film still strained.", "shortest_distance_across_A": "The shortest distance between an atom of the substrate and one of the film.", "interface_dipole_eV": "How far joining raises the film's levels against the substrate's, from where a common vacuum level puts them."}, "search": ["the learned potential PET-MAD, with D3's dispersion, relaxed 32 placings of 2 pairs of endings, and has a work of separation of 2.21 J/m² for this one", "MgMoN₂(0001) is made neutral by a partly filled outer plane, and ends, before relaxing and in 2 cells of its face, in Mg, N₂ at 1.3 Å, Mo₂ at 2.6 Å", "LiB₃O₅ ends, before relaxing and in one cell of its face, in O, B at 0.4 Å, BO at 0.7 Å, LiO₂ at 1.2 Å (the cut goes through a plane of O₂, and leaves it partly filled, with O)"], "other_endings": ["in the same DFT with LiB₃O₅ ending in LiO, B at 1.1 Å, O₂ at 1.6 Å, BO at 2.3 Å (the cut goes through a plane of LiO₂, and leaves it partly filled, with LiO), which ranks 0.74 J/m² behind: valence offset −6.52 eV, conduction offset +0.62 eV, dipole −1.18 eV and work of separation 1.37 J/m², with a bare ionisation energy of 8.27 eV for LiB₃O₅ and Li–N nearest across (its joined cell's furthest atom, of Li, moved 3.34 Å; less sure, for next to no gap in the joined cell, states deep in a bare slab's gap, a rearranged joined cell, a rearranged bare slab and the start of a reaction or of mixing)"], "bonding": "shortest distance across 1.43 Å (B–N, the film's atom first); contacts within 1.17 times their covalent radii and 0.7 Å of both atoms' shortest: B–N 4.1 per nm² at 1.43–1.51 Å, O–Mg 13.7 per nm² at 1.96–2.27 Å, B–Mg 2.7 per nm² at 2.45 Å", "structure": {"cell_A": [[0.0, 5.034, 0.0], [-14.531, 0.0, 0.0], [0.0, 0.0, 60.48]], "symbols": "Mg N N Mo Mo N N Mg Mg N N Mo Mo N N Mg Mg N N Mo Mo N N Mg Mg N N Mo Mo N N Mg Mg N N Mo Mo N N Mg Mg N N Mo Mo N N Mg Mg N N Mo Mo N N Mg Mg N N Mo Mo N N Mg Mg N N Mo Mo N N Mg Mg N N Mo Mo N N Mg Mg N N Mo Mo N N Mg Mg N N Mo Mo N N Mg Mg N N Mo Mo N N Mg Mg N N Mo Mo N N Mg Mg N N Mo Mo N N Mg Mg N N Mo Mo N N Mg Mg N N Mo Mo N N Mg Mg N N Mo Mo N N Mg Mg N N Mo Mo N N Mg Mg N N Mo Mo N N Mg Mg N N Mo Mo N N Mg Mg N N Mo Mo N N Mg Mg N N Mo Mo N N Mg Mg N N Mo Mo N N Mg Mg N N Mo Mo N N Mg O B B O O O Li O B B O Li O O O B B O O B B O O O Li O B B O Li O O O B B O O B B O O O Li O B B O Li O O O B B O O B B O O O Li O B B O Li O O O B B O O B B O O O Li O B B O Li O O O B B O O B B O O O Li O B B O Li O O O B B O O B B O O O Li O B B O Li O O O B B O O B B O O O Li O B B O Li O O O B B O O B B O O O Li O B B O Li O O O B B O O B B O O O Li O B B O Li O O O B B O", "substrate_atoms": 200, "positions_from_the_learned_potential_A": [[-11.62, 0.04, 6.64], [-10.17, 4.21, 7.82], [-11.62, 1.66, 7.88], [-10.17, 0.85, 9.13], [-11.62, 3.34, 9.06], [-10.17, 4.18, 10.37], [-11.62, 1.69, 10.41], [-11.62, 5.03, 11.7], [-10.17, 2.52, 11.7], [-10.17, 0.84, 13.04], [-11.63, 3.36, 13.04], [-10.17, 4.19, 14.34], [-11.63, 1.68, 14.34], [-10.17, 0.84, 15.63], [-11.63, 3.36, 15.63], [-11.63, -0.0, 16.96], [-10.17, 2.52, 16.96], [-10.17, 4.19, 18.3], [-11.63, 1.68, 18.3], [-10.17, 0.84, 19.59], [-11.63, 3.36, 19.59], [-10.17, 4.19, 20.88], [-11.63, 1.68, 20.88], [-11.63, -0.0, 22.21], [-10.17, 2.52, 22.21], [-10.17, 0.84, 23.55], [-11.63, 3.36, 23.55], [-10.17, 4.19, 24.84], [-11.63, 1.68, 24.84], [-10.17, 0.84, 26.13], [-11.63, 3.36, 26.13], [-11.62, 5.03, 27.42], [-10.16, 2.53, 27.44], [-10.15, 4.2, 28.79], [-11.6, 1.69, 28.69], [-10.19, 0.85, 30.01], [-11.65, 3.38, 30.01], [-10.28, 4.21, 31.43], [-11.71, 1.7, 31.16], [-10.35, 2.0, 32.5], [-8.71, 0.04, 6.64], [-7.26, 4.21, 7.82], [-8.72, 1.66, 7.88], [-7.26, 0.85, 9.13], [-8.72, 3.34, 9.06], [-7.26, 4.18, 10.37], [-8.72, 1.69, 10.41], [-8.72, 5.03, 11.7], [-7.26, 2.52, 11.7], [-7.27, 0.84, 13.04], [-8.72, 3.36, 13.04], [-7.27, 4.19, 14.34], [-8.72, 1.68, 14.34], [-7.27, 0.84, 15.63], [-8.72, 3.36, 15.63], [-8.72, -0.0, 16.96], [-7.27, 2.52, 16.96], [-7.27, 4.19, 18.3], [-8.72, 1.68, 18.3], [-7.27, 0.84, 19.59], [-8.72, 3.36, 19.59], [-7.27, 4.19, 20.88], [-8.72, 1.68, 20.88], [-8.72, -0.0, 22.21], [-7.27, 2.52, 22.21], [-7.27, 0.84, 23.55], [-8.72, 3.36, 23.55], [-7.27, 4.19, 24.84], [-8.72, 1.68, 24.84], [-7.27, 0.84, 26.13], [-8.72, 3.36, 26.13], [-8.71, 0.01, 27.47], [-7.26, 2.52, 27.49], [-7.27, 4.2, 28.89], [-8.7, 1.69, 28.79], [-7.29, 0.85, 30.13], [-8.74, 3.38, 30.14], [-7.38, 4.17, 31.6], [-8.78, 1.73, 31.28], [-7.36, 1.66, 32.72], [-5.81, 0.04, 6.64], [-4.36, 4.21, 7.82], [-5.81, 1.66, 7.88], [-4.36, 0.85, 9.13], [-5.81, 3.34, 9.06], [-4.36, 4.18, 10.37], [-5.81, 1.69, 10.41], [-5.81, 5.03, 11.7], [-4.36, 2.52, 11.7], [-4.36, 0.84, 13.04], [-5.81, 3.36, 13.04], [-4.36, 4.19, 14.34], [-5.81, 1.68, 14.34], [-4.36, 0.84, 15.63], [-5.81, 3.36, 15.63], [-5.81, -0.0, 16.96], [-4.36, 2.52, 16.96], [-4.36, 4.19, 18.3], [-5.81, 1.68, 18.3], [-4.36, 0.84, 19.59], [-5.81, 3.36, 19.59], [-4.36, 4.19, 20.88], [-5.81, 1.68, 20.88], [-5.81, -0.0, 22.21], [-4.36, 2.52, 22.21], [-4.36, 0.84, 23.55], [-5.81, 3.36, 23.55], [-4.36, 4.19, 24.84], [-5.81, 1.68, 24.84], [-4.36, 0.84, 26.13], [-5.81, 3.36, 26.13], [-5.81, 0.0, 27.49], [-4.37, 2.52, 27.49], [-4.38, 4.19, 28.84], [-5.82, 1.68, 28.86], [-4.37, 0.81, 30.14], [-5.82, 3.37, 30.18], [-4.34, 4.18, 31.38], [-5.82, 1.7, 31.42], [-4.33, 2.5, 32.61], [-2.9, 0.04, 6.64], [-1.45, 4.21, 7.82], [-2.9, 1.66, 7.88], [-1.45, 0.85, 9.13], [-2.91, 3.34, 9.06], [-1.45, 4.18, 10.37], [-2.91, 1.69, 10.41], [-2.9, 5.03, 11.7], [-1.45, 2.52, 11.7], [-1.45, 0.84, 13.04], [-2.91, 3.36, 13.04], [-1.45, 4.19, 14.34], [-2.91, 1.68, 14.34], [-1.45, 0.84, 15.63], [-2.91, 3.36, 15.63], [-2.91, -0.0, 16.96], [-1.45, 2.52, 16.96], [-1.45, 4.19, 18.3], [-2.91, 1.68, 18.3], [-1.45, 0.84, 19.59], [-2.91, 3.36, 19.59], [-1.45, 4.19, 20.88], [-2.91, 1.68, 20.88], [-2.91, -0.0, 22.21], [-1.45, 2.52, 22.21], [-1.45, 0.84, 23.55], [-2.91, 3.36, 23.55], [-1.45, 4.19, 24.84], [-2.91, 1.68, 24.84], [-1.45, 0.84, 26.13], [-2.91, 3.36, 26.13], [-2.91, 0.0, 27.48], [-1.47, 2.52, 27.46], [-1.46, 4.18, 28.84], [-2.92, 1.67, 28.82], [-1.43, 0.83, 30.07], [-2.91, 3.36, 30.12], [-1.23, 4.17, 31.57], [-2.92, 1.71, 31.32], [-1.35, 2.14, 32.45], [-14.53, 0.04, 6.64], [-13.08, 4.21, 7.82], [-14.53, 1.66, 7.88], [-13.08, 0.85, 9.13], [-14.53, 3.34, 9.06], [-13.08, 4.18, 10.37], [-14.53, 1.69, 10.41], [-14.53, 5.03, 11.7], [-13.08, 2.52, 11.7], [-13.08, 0.84, 13.04], [0.0, 3.36, 13.04], [-13.08, 4.19, 14.34], [-14.53, 1.68, 14.34], [-13.08, 0.84, 15.63], [0.0, 3.36, 15.63], [0.0, 0.0, 16.96], [-13.08, 2.52, 16.96], [-13.08, 4.19, 18.3], [-14.53, 1.68, 18.3], [-13.08, 0.84, 19.59], [0.0, 3.36, 19.59], [-13.08, 4.19, 20.88], [-14.53, 1.68, 20.88], [0.0, 0.0, 22.21], [-13.08, 2.52, 22.21], [-13.08, 0.84, 23.55], [0.0, 3.36, 23.55], [-13.08, 4.19, 24.84], [-14.53, 1.68, 24.84], [-13.08, 0.84, 26.13], [0.0, 3.36, 26.13], [-0.02, 5.03, 27.43], [-13.08, 2.52, 27.42], [-13.09, 4.18, 28.69], [-0.03, 1.68, 28.73], [-13.08, 0.83, 29.91], [-14.48, 3.36, 30.06], [-13.04, 4.2, 31.2], [-14.42, 1.64, 31.26], [-12.93, 0.73, 32.5], [-7.52, 2.54, 53.84], [-1.24, 1.82, 53.25], [-6.22, 2.29, 53.35], [-5.28, 3.15, 53.11], [-2.46, 2.43, 52.97], [-8.31, 0.57, 52.73], [-4.2, 1.62, 52.58], [-5.98, 0.95, 52.9], [-7.02, 0.36, 52.25], [-2.26, 3.25, 51.87], [-3.2, 4.2, 51.56], [-5.13, 3.88, 51.4], [-1.16, 3.09, 51.12], [-6.81, 4.79, 51.06], [-3.74, 1.19, 50.64], [-2.83, 0.18, 50.68], [-7.91, 4.18, 50.29], [-1.68, 0.15, 49.97], [-5.32, 2.68, 49.75], [-4.23, 1.76, 49.39], [-6.47, 2.65, 49.04], [-7.4, 3.64, 49.04], [-3.14, 2.51, 48.74], [-4.65, 0.7, 48.48], [-1.49, 1.47, 48.45], [-6.81, 1.6, 48.21], [-5.8, 0.73, 47.79], [-3.43, 3.27, 47.65], [-2.44, 4.17, 47.26], [-7.75, 3.96, 47.0], [-4.58, 3.19, 46.95], [-6.09, 4.99, 46.71], [-1.84, 1.17, 46.4], [-2.77, 0.17, 46.4], [-5.0, 4.26, 46.03], [-3.91, 0.17, 45.68], [-7.54, 2.68, 45.5], [-1.36, 1.74, 45.15], [-6.4, 2.69, 44.78], [-5.47, 3.69, 44.79], [-2.46, 2.48, 44.48], [-8.21, 0.68, 44.24], [-4.11, 1.44, 44.18], [-6.07, 1.66, 43.92], [-7.07, 0.76, 43.53], [-2.17, 3.25, 43.39], [-3.18, 4.12, 42.97], [-5.12, 3.98, 42.73], [-1.01, 3.22, 42.71], [-6.77, 5.03, 42.44], [-3.74, 1.13, 42.13], [-2.82, 0.13, 42.13], [-7.85, 4.27, 41.78], [-1.67, 0.16, 41.43], [-5.31, 2.68, 41.25], [-4.22, 1.75, 40.9], [-6.45, 2.65, 40.54], [-7.38, 3.65, 40.55], [-3.14, 2.51, 40.24], [-4.65, 0.7, 39.97], [-1.49, 1.47, 39.95], [-6.81, 1.6, 39.71], [-5.8, 0.73, 39.28], [-3.43, 3.27, 39.15], [-2.44, 4.17, 38.76], [-7.75, 3.96, 38.49], [-4.58, 3.19, 38.44], [-6.09, 5.0, 38.18], [-1.88, 1.18, 37.85], [-2.79, 0.16, 37.9], [-5.02, 4.24, 37.57], [-3.93, 0.13, 37.15], [-7.6, 2.66, 37.03], [-1.34, 1.72, 36.64], [-6.45, 2.61, 36.35], [-5.51, 3.59, 36.33], [-2.42, 2.5, 35.93], [-8.22, 0.5, 35.91], [-4.19, 1.78, 36.03], [-6.13, 1.53, 35.55], [-7.12, 0.63, 35.17], [-2.33, 3.22, 34.81], [-3.45, 3.91, 34.3], [-5.1, 4.7, 34.82], [-1.23, 3.27, 34.0], [-6.79, 0.03, 33.95], [-4.11, 1.15, 34.06], [-3.2, 0.22, 33.84], [-7.81, 4.33, 33.07], [-1.94, 0.49, 33.43], [-0.25, 2.54, 53.84], [-8.5, 1.82, 53.25], [-13.49, 2.29, 53.35], [-12.55, 3.15, 53.11], [-9.73, 2.43, 52.97], [-1.04, 0.57, 52.73], [-11.46, 1.62, 52.58], [-13.25, 0.95, 52.9], [-14.29, 0.36, 52.25], [-9.53, 3.25, 51.87], [-10.47, 4.2, 51.56], [-12.4, 3.88, 51.4], [-8.43, 3.09, 51.12], [-14.07, 4.79, 51.06], [-11.01, 1.19, 50.64], [-10.1, 0.18, 50.68], [-0.64, 4.18, 50.29], [-8.95, 0.15, 49.97], [-12.59, 2.68, 49.75], [-11.5, 1.76, 49.39], [-13.73, 2.65, 49.04], [-0.14, 3.64, 49.04], [-10.41, 2.51, 48.74], [-11.91, 0.7, 48.48], [-8.76, 1.47, 48.45], [-14.07, 1.6, 48.21], [-13.07, 0.73, 47.79], [-10.7, 3.27, 47.65], [-9.71, 4.17, 47.26], [-0.48, 3.96, 47.0], [-11.84, 3.19, 46.95], [-13.36, 4.99, 46.71], [-9.1, 1.17, 46.4], [-10.04, 0.17, 46.4], [-12.26, 4.26, 46.03], [-11.18, 0.17, 45.68], [-0.28, 2.68, 45.5], [-8.63, 1.74, 45.15], [-13.67, 2.69, 44.78], [-12.74, 3.69, 44.79], [-9.72, 2.48, 44.48], [-0.94, 0.68, 44.24], [-11.38, 1.44, 44.18], [-13.34, 1.66, 43.92], [-14.33, 0.76, 43.53], [-9.44, 3.25, 43.39], [-10.44, 4.12, 42.97], [-12.39, 3.98, 42.73], [-8.28, 3.22, 42.71], [-14.04, 5.03, 42.44], [-11.01, 1.13, 42.13], [-10.08, 0.13, 42.13], [-0.58, 4.27, 41.78], [-8.94, 0.16, 41.43], [-12.57, 2.68, 41.25], [-11.48, 1.75, 40.9], [-13.72, 2.65, 40.54], [-0.11, 3.65, 40.55], [-10.41, 2.51, 40.24], [-11.91, 0.7, 39.97], [-8.76, 1.47, 39.95], [-14.07, 1.6, 39.71], [-13.07, 0.73, 39.28], [-10.7, 3.27, 39.15], [-9.71, 4.17, 38.76], [-0.48, 3.96, 38.49], [-11.84, 3.19, 38.44], [-13.34, 5.0, 38.17], [-9.23, 1.23, 37.91], [-10.08, 0.17, 37.93], [-12.26, 4.23, 37.54], [-11.18, 0.12, 37.13], [-0.24, 2.64, 36.94], [-8.65, 1.69, 36.7], [-13.65, 2.63, 36.2], [-12.72, 3.61, 36.26], [-9.61, 2.37, 35.8], [-0.92, 0.62, 35.77], [-11.25, 1.29, 35.54], [-13.38, 1.64, 35.23], [-14.4, 0.72, 34.95], [-9.32, 2.95, 34.62], [-10.43, 3.32, 33.89], [-12.12, 4.04, 34.49], [-8.07, 3.02, 33.97], [-14.25, 0.01, 33.76], [-11.25, 0.46, 33.53], [-10.25, 4.61, 32.92], [-1.03, 4.49, 33.06], [-8.97, 0.11, 33.28]], "relaxed_positions_A": [[-11.62, 0.04, 6.64], [-10.17, 4.21, 7.82], [-11.62, 1.66, 7.88], [-10.17, 0.85, 9.13], [-11.62, 3.34, 9.06], [-10.17, 4.18, 10.37], [-11.62, 1.69, 10.41], [-11.62, 5.03, 11.7], [-10.17, 2.52, 11.7], [-10.17, 0.84, 13.04], [-11.63, 3.36, 13.04], [-10.17, 4.19, 14.34], [-11.63, 1.68, 14.34], [-10.17, 0.84, 15.63], [-11.63, 3.36, 15.63], [-11.63, 0.0, 16.96], [-10.17, 2.52, 16.96], [-10.17, 4.19, 18.3], [-11.63, 1.68, 18.3], [-10.17, 0.84, 19.59], [-11.63, 3.36, 19.59], [-10.17, 4.19, 20.88], [-11.63, 1.68, 20.88], [-11.63, 0.0, 22.21], [-10.17, 2.52, 22.21], [-10.17, 0.84, 23.55], [-11.63, 3.36, 23.55], [-10.17, 4.19, 24.84], [-11.63, 1.68, 24.84], [-10.17, 0.84, 26.13], [-11.63, 3.36, 26.13], [-11.62, 5.02, 27.43], [-10.16, 2.52, 27.44], [-10.15, 4.19, 28.78], [-11.6, 1.67, 28.7], [-10.19, 0.84, 30.04], [-11.66, 3.35, 30.01], [-10.26, 4.13, 31.35], [-11.68, 1.68, 31.2], [-10.36, 2.09, 32.63], [-8.71, 0.04, 6.64], [-7.26, 4.21, 7.82], [-8.72, 1.66, 7.88], [-7.26, 0.85, 9.13], [-8.72, 3.34, 9.06], [-7.26, 4.18, 10.37], [-8.72, 1.69, 10.41], [-8.72, 5.03, 11.7], [-7.26, 2.52, 11.7], [-7.27, 0.84, 13.04], [-8.72, 3.36, 13.04], [-7.27, 4.19, 14.34], [-8.72, 1.68, 14.34], [-7.27, 0.84, 15.63], [-8.72, 3.36, 15.63], [-8.72, 0.0, 16.96], [-7.27, 2.52, 16.96], [-7.27, 4.19, 18.3], [-8.72, 1.68, 18.3], [-7.27, 0.84, 19.59], [-8.72, 3.36, 19.59], [-7.27, 4.19, 20.88], [-8.72, 1.68, 20.88], [-8.72, 0.0, 22.21], [-7.27, 2.52, 22.21], [-7.27, 0.84, 23.55], [-8.72, 3.36, 23.55], [-7.27, 4.19, 24.84], [-8.72, 1.68, 24.84], [-7.27, 0.84, 26.13], [-8.72, 3.36, 26.13], [-8.71, -0.0, 27.47], [-7.25, 2.52, 27.48], [-7.26, 4.21, 28.87], [-8.69, 1.68, 28.8], [-7.27, 0.85, 30.14], [-8.74, 3.35, 30.11], [-7.34, 4.18, 31.56], [-8.78, 1.67, 31.34], [-7.33, 2.29, 32.6], [-5.81, 0.04, 6.64], [-4.36, 4.21, 7.82], [-5.81, 1.66, 7.88], [-4.36, 0.85, 9.13], [-5.81, 3.34, 9.06], [-4.36, 4.18, 10.37], [-5.81, 1.69, 10.41], [-5.81, 5.03, 11.7], [-4.36, 2.52, 11.7], [-4.36, 0.84, 13.04], [-5.81, 3.36, 13.04], [-4.36, 4.19, 14.34], [-5.81, 1.68, 14.34], [-4.36, 0.84, 15.63], [-5.81, 3.36, 15.63], [-5.81, 0.0, 16.96], [-4.36, 2.52, 16.96], [-4.36, 4.19, 18.3], [-5.81, 1.68, 18.3], [-4.36, 0.84, 19.59], [-5.81, 3.36, 19.59], [-4.36, 4.19, 20.88], [-5.81, 1.68, 20.88], [-5.81, 0.0, 22.21], [-4.36, 2.52, 22.21], [-4.36, 0.84, 23.55], [-5.81, 3.36, 23.55], [-4.36, 4.19, 24.84], [-5.81, 1.68, 24.84], [-4.36, 0.84, 26.13], [-5.81, 3.36, 26.13], [-5.81, 0.0, 27.49], [-4.35, 2.51, 27.5], [-4.35, 4.19, 28.86], [-5.81, 1.68, 28.86], [-4.35, 0.82, 30.17], [-5.79, 3.38, 30.16], [-4.35, 4.17, 31.42], [-5.81, 1.72, 31.41], [-4.33, 2.44, 32.64], [-2.9, 0.04, 6.64], [-1.45, 4.21, 7.82], [-2.9, 1.66, 7.88], [-1.45, 0.85, 9.13], [-2.91, 3.34, 9.06], [-1.45, 4.18, 10.37], [-2.91, 1.69, 10.41], [-2.9, 5.03, 11.7], [-1.45, 2.52, 11.7], [-1.45, 0.84, 13.04], [-2.91, 3.36, 13.04], [-1.45, 4.19, 14.34], [-2.91, 1.68, 14.34], [-1.45, 0.84, 15.63], [-2.91, 3.36, 15.63], [-2.91, 0.0, 16.96], [-1.45, 2.52, 16.96], [-1.45, 4.19, 18.3], [-2.91, 1.68, 18.3], [-1.45, 0.84, 19.59], [-2.91, 3.36, 19.59], [-1.45, 4.19, 20.88], [-2.91, 1.68, 20.88], [-2.91, 0.0, 22.21], [-1.45, 2.52, 22.21], [-1.45, 0.84, 23.55], [-2.91, 3.36, 23.55], [-1.45, 4.19, 24.84], [-2.91, 1.68, 24.84], [-1.45, 0.84, 26.13], [-2.91, 3.36, 26.13], [-2.9, 0.0, 27.5], [-1.46, 2.52, 27.49], [-1.45, 4.19, 28.87], [-2.91, 1.67, 28.85], [-1.43, 0.82, 30.13], [-2.9, 3.36, 30.16], [-1.24, 4.17, 31.64], [-2.91, 1.71, 31.37], [-1.33, 2.14, 32.51], [-14.53, 0.04, 6.64], [-13.08, 4.21, 7.82], [-14.53, 1.66, 7.88], [-13.08, 0.85, 9.13], [-14.53, 3.34, 9.06], [-13.08, 4.18, 10.37], [-14.53, 1.69, 10.41], [-14.53, 5.03, 11.7], [-13.08, 2.52, 11.7], [-13.08, 0.84, 13.04], [0.0, 3.36, 13.04], [-13.08, 4.19, 14.34], [-14.53, 1.68, 14.34], [-13.08, 0.84, 15.63], [0.0, 3.36, 15.63], [0.0, 0.0, 16.96], [-13.08, 2.52, 16.96], [-13.08, 4.19, 18.3], [-14.53, 1.68, 18.3], [-13.08, 0.84, 19.59], [0.0, 3.36, 19.59], [-13.08, 4.19, 20.88], [-14.53, 1.68, 20.88], [0.0, 0.0, 22.21], [-13.08, 2.52, 22.21], [-13.08, 0.84, 23.55], [0.0, 3.36, 23.55], [-13.08, 4.19, 24.84], [-14.53, 1.68, 24.84], [-13.08, 0.84, 26.13], [0.0, 3.36, 26.13], [-0.02, 5.03, 27.46], [-13.09, 2.51, 27.43], [-13.09, 4.17, 28.72], [-0.03, 1.67, 28.77], [-13.07, 0.82, 29.95], [-14.48, 3.34, 30.12], [-13.03, 4.19, 31.23], [-14.41, 1.63, 31.31], [-12.93, 0.68, 32.54], [-7.47, 2.55, 53.99], [-1.19, 1.83, 53.41], [-6.18, 2.31, 53.5], [-5.23, 3.16, 53.27], [-2.41, 2.44, 53.13], [-8.26, 0.58, 52.88], [-4.15, 1.63, 52.74], [-5.93, 0.96, 53.06], [-6.98, 0.37, 52.4], [-2.22, 3.26, 52.03], [-3.16, 4.21, 51.71], [-5.09, 3.89, 51.56], [-1.12, 3.1, 51.27], [-6.76, 4.8, 51.22], [-3.69, 1.2, 50.79], [-2.78, 0.19, 50.83], [-7.86, 4.19, 50.45], [-1.63, 0.16, 50.12], [-5.28, 2.69, 49.91], [-4.18, 1.77, 49.55], [-6.42, 2.66, 49.2], [-7.36, 3.65, 49.2], [-3.09, 2.52, 48.9], [-4.6, 0.71, 48.63], [-1.45, 1.48, 48.61], [-6.76, 1.61, 48.36], [-5.76, 0.74, 47.94], [-3.39, 3.28, 47.81], [-2.39, 4.18, 47.42], [-7.7, 3.97, 47.15], [-4.53, 3.2, 47.1], [-6.04, 5.0, 46.86], [-1.79, 1.18, 46.55], [-2.73, 0.18, 46.56], [-4.95, 4.27, 46.19], [-3.87, 0.18, 45.84], [-7.5, 2.69, 45.66], [-1.32, 1.75, 45.31], [-6.36, 2.7, 44.93], [-5.42, 3.7, 44.94], [-2.41, 2.49, 44.63], [-8.16, 0.69, 44.39], [-4.07, 1.46, 44.34], [-6.03, 1.67, 44.07], [-7.02, 0.77, 43.68], [-2.13, 3.26, 43.55], [-3.13, 4.13, 43.13], [-5.08, 4.0, 42.89], [-0.97, 3.23, 42.86], [-6.73, 5.04, 42.59], [-3.69, 1.15, 42.28], [-2.77, 0.15, 42.29], [-7.8, 4.28, 41.93], [-1.63, 0.18, 41.58], [-5.26, 2.69, 41.41], [-4.17, 1.76, 41.06], [-6.41, 2.66, 40.7], [-7.33, 3.66, 40.71], [-3.09, 2.52, 40.4], [-4.6, 0.71, 40.13], [-1.45, 1.48, 40.1], [-6.76, 1.61, 39.86], [-5.76, 0.74, 39.44], [-3.39, 3.28, 39.31], [-2.39, 4.18, 38.92], [-7.7, 3.97, 38.65], [-4.53, 3.2, 38.6], [-6.05, 5.0, 38.37], [-1.84, 1.22, 38.02], [-2.75, 0.2, 38.07], [-4.97, 4.28, 37.71], [-3.9, 0.21, 37.36], [-7.42, 2.7, 37.24], [-1.37, 1.78, 36.76], [-6.52, 2.93, 36.26], [-5.43, 3.74, 36.45], [-2.45, 2.56, 36.07], [-7.99, 0.69, 36.01], [-4.24, 1.84, 36.09], [-6.52, 2.33, 35.03], [-7.58, 1.27, 34.81], [-2.37, 3.24, 34.91], [-3.51, 3.91, 34.43], [-5.43, 4.74, 34.69], [-1.26, 3.29, 34.09], [-6.96, 0.43, 33.73], [-4.19, 1.14, 34.22], [-3.27, 0.21, 33.99], [-7.77, 4.75, 32.81], [-2.03, 0.49, 33.52], [-0.2, 2.55, 53.99], [-8.46, 1.83, 53.41], [-13.44, 2.31, 53.5], [-12.5, 3.16, 53.27], [-9.68, 2.44, 53.13], [-1.0, 0.58, 52.88], [-11.41, 1.63, 52.74], [-13.2, 0.96, 53.06], [-14.24, 0.37, 52.4], [-9.48, 3.26, 52.03], [-10.42, 4.21, 51.71], [-12.35, 3.89, 51.56], [-8.38, 3.1, 51.27], [-14.03, 4.8, 51.22], [-10.96, 1.2, 50.79], [-10.05, 0.19, 50.83], [-0.6, 4.19, 50.45], [-8.9, 0.16, 50.12], [-12.54, 2.69, 49.91], [-11.45, 1.77, 49.55], [-13.69, 2.66, 49.2], [-0.09, 3.65, 49.2], [-10.36, 2.52, 48.9], [-11.87, 0.71, 48.63], [-8.71, 1.48, 48.61], [-14.03, 1.61, 48.36], [-13.02, 0.74, 47.94], [-10.65, 3.28, 47.81], [-9.66, 4.18, 47.42], [-0.44, 3.97, 47.15], [-11.8, 3.2, 47.1], [-13.31, 5.0, 46.86], [-9.06, 1.18, 46.55], [-9.99, 0.18, 46.56], [-12.21, 4.27, 46.19], [-11.13, 0.18, 45.84], [-0.23, 2.69, 45.66], [-8.58, 1.75, 45.31], [-13.62, 2.7, 44.93], [-12.69, 3.7, 44.94], [-9.68, 2.49, 44.63], [-0.9, 0.69, 44.39], [-11.33, 1.46, 44.34], [-13.29, 1.67, 44.07], [-14.29, 0.77, 43.68], [-9.39, 3.26, 43.55], [-10.4, 4.13, 43.13], [-12.34, 4.0, 42.89], [-8.23, 3.23, 42.86], [-13.99, 5.04, 42.59], [-10.96, 1.15, 42.28], [-10.04, 0.15, 42.29], [-0.54, 4.28, 41.93], [-8.89, 0.18, 41.58], [-12.53, 2.69, 41.41], [-11.44, 1.76, 41.06], [-13.67, 2.66, 40.7], [-0.06, 3.66, 40.71], [-10.36, 2.52, 40.4], [-11.87, 0.71, 40.13], [-8.71, 1.48, 40.1], [-14.03, 1.61, 39.86], [-13.02, 0.74, 39.44], [-10.65, 3.28, 39.31], [-9.66, 4.18, 38.92], [-0.44, 3.97, 38.65], [-11.8, 3.2, 38.6], [-13.3, 5.01, 38.34], [-9.02, 1.14, 38.12], [-9.97, 0.18, 38.06], [-12.22, 4.26, 37.7], [-11.13, 0.18, 37.33], [-0.28, 2.73, 37.06], [-8.49, 1.72, 36.9], [-13.69, 2.7, 36.32], [-12.69, 3.63, 36.45], [-9.6, 2.48, 36.3], [-0.95, 0.68, 35.9], [-11.43, 1.85, 36.17], [-13.43, 1.7, 35.38], [-14.45, 0.78, 35.05], [-9.69, 2.52, 34.95], [-10.88, 2.78, 34.38], [-11.88, 4.22, 34.75], [-8.67, 2.05, 34.14], [-14.3, 0.1, 33.86], [-11.2, 0.24, 33.4], [-10.22, 4.63, 32.7], [-1.1, 4.51, 33.11], [-9.0, -0.5, 33.37]], "largest_force_eV_per_A": 0.161}, "notes_on_the_results": {"warnings": ["Alone, the slab of MgMoN₂ has states deep in its gap, as a face that isn't fully reconstructed does. Its bare levels, the dipole and the work may therefore be far from a real surface's, and so may the line-up where the crystals hardly bond.", "LiB₃O₅'s bare levels, and so the dipole, are those of its partly filled plane, and may be far from a real surface's. So may the line-up, where the crystals hardly bond.", "The joined cell has next to no gap in r²SCAN, so the offsets depend on how the states there are filled.", "The joined cell has rearranged, moving an atom of Mg in MgMoN₂ by 1.9 Å and an atom of O in LiB₃O₅ by 1.5 Å, and another search could end elsewhere.", "The crystals have begun to react or mix, and the values include that. These atoms have lost at least half of their shortest bonds to their own crystal, and are bonded to the other: 1 O of LiB₃O₅ (from B to Mg).", "Alone, the slab of MgMoN₂ has rearranged, moving an atom of Mg by 1.8 Å, much as in the joined cell. Its bare levels are that slab's, and the work is measured against it."]}, "run_times": ["structure search with the learned potential PET-MAD and D3 (380 atoms): 2,066 s on 16 vCPUs (AMD EPYC).", "r²SCAN+rVV10 potentials and edges of a bulk crystal in our DFT code, 2 runs (8 to 36 atoms): 4 to 8 s each on 16 vCPUs (AMD EPYC).", "HSE06 band edges of a bulk crystal in our DFT code (8 atoms): 5 s on 16 vCPUs (AMD EPYC).", "HSE06 band edges of a bulk crystal in our DFT code (36 atoms): 11 s on 60 vCPUs (AMD EPYC).", "r²SCAN+rVV10 relaxation of a slab in our DFT code, 6 runs (180 to 380 atoms): 161 to 4,139 s each on 16 vCPUs (Intel Xeon).", "r²SCAN+rVV10 single point of a slab in our DFT code, 5 runs (180 to 380 atoms): 92 to 913 s each on 16 vCPUs (AMD EPYC, Intel Xeon).", "r²SCAN+rVV10 relaxation of a slab in our DFT code (380 atoms): 3,643 s on 60 vCPUs (Intel Xeon).", "r²SCAN+rVV10 relaxation of a slab in our DFT code, with no result as it stopped with an error, 2 runs: 794 to 1,049 s each on 16 vCPUs (Intel Xeon)."]}